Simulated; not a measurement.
{"material": "Pm-3m ScAl₃(111) on Fm-3m K₂SiF₆(111)", "family": "metals on semiconductors and insulators", "design": {"substrate": "K2SiF6", "film": "ScAl3", "fit": 1}, "method": "One abrupt interface between two stoichiometric slabs in vacuum, at 0 K, with the film strained to the substrate. Indices are on the axes of each space group's standard setting. Each crystal was relaxed beforehand in r²SCAN+rVV10 in VASP. The learned potential PET-MAD ranked its faces and endings, and with D3 chose the arrangement, and but for magnetic metals and some other magnets set the film's thinning and inner displacements and each slab's far face, which DFT holds as they are. r²SCAN+rVV10 in our DFT code (PAW, 480 eV, dipole correction) relaxed up to 6 Å on each side of the interface, and the same atoms of each slab alone, for up to three pairs of endings. The values are those of the pair with the highest work of separation less the cost of its two cuts, which is the potential's less what the bare slabs gain in DFT. Band edges are those of the unstrained bulk crystals in HSE06, plus any spin–orbit shift from r²SCAN in VASP, lined up by the atoms' potentials in each slab's middle, and followed to the interface along any field there.", "check_against_measurements": {"summary": "The barriers were compared with published measurements on 249 pairs, whatever face was measured and with a pair's two barriers related by its measured gap, and were 0.45 eV off for electrons and 0.53 for holes (root mean square), with the largest misses on wide gaps. Their differences between two substrates under one metal beat predicting none, though for electrons only narrowly without the gaps of over 5 eV, but those between two metals on one substrate didn't: they were 0.44 eV off against 0.38, though 70% of those measured at 0.2 eV or more had the right sign. The works were compared with those of 62 pairs, mostly from liquid drops on ceramics or glass and then raised by 28% (the median by which the solid metals' calculated surface energies exceed their liquids' measured surface tensions), and were 0.76 J/m² too high on average, most of all on nitrides, SiC and diamond, and their differences were worse than predicting none (1.04 against 0.54 J/m²). The dipole is unchecked. Where two metals' barriers were calculated to differ by 0.65 eV or more, the measured difference was typically a third of that, so a ranking of metals is the calculation's, and may not hold in real contacts. The 25 electron barriers that were calculated at 0.6 eV or less, with 1.5 eV or more for holes, were 0.5 eV too low on average. About a fifth of the library was added after this comparison: most of its magnets, ordered alloys and semimetals, every crystal of over 24 atoms, and those with Pr, Nd or a noble gas. Eleven electron barriers with those metals, seven of them Cr's, were then 0.77 eV off, or 0.43 without Cr on BN, which was 2.2 eV too low. Three more were stopped unfinished.", "properties": {"electron barrier": {"bar": "missed, with an error in a change of substrate of 0.63 eV, against a bar of 0.40 and 1.31 for predicting no change", "least_change_taken_as_resolved": "0.65 eV"}, "hole barrier": {"bar": "missed, with an error in a change of substrate of 0.80 eV, against a bar of 0.40 and 1.71 for predicting no change", "least_change_taken_as_resolved": "0.8 eV"}}, "failed": {"a barrier's change between two metals on one substrate": "an error of 0.44 eV, against a bar of 0.40 and 0.38 for predicting no change", "work of separation": "an error in a change of 1.04 J/m², against a bar of 0.45 and 0.54 for predicting no change"}}, "known_limit": "Against measurements of liquid metals on crystals with a gap, this method's works of separation did worse than predicting no change. They are those of ideal, clean faces, and can be many times the measured ones, above all on diamond, SiC and nitrides. Our DFT code often warns that a k-mesh, which is shifted off Γ, lacks the crystal's symmetry. For 107 bulk crystals with that warning, the HSE06 gaps were within 0.1 eV of VASP's. Its effect on the slabs is untested.", "warnings": ["Nothing tests how far the two crystals would react in time, or whether this interface could be grown. Other faces, endings or oxygen contents can give very different values."], "substrate": {"formula": "K2SiF6", "space_group": "Fm-3m", "lattice_lengths_A": [7.905, 7.905, 7.905], "face": "(111)", "cells_in_the_ending": 1, "outer_planes_before_relaxing": "KF₃, Si at 1.1 Å, KF₃ at 2.2 Å", "on_the_relaxed_bare_face": "each element's outermost atom lies at a depth of 0.0 Å for K, 0.1 Å for F and 1.1 Å for Si", "hse06_gap_eV": 10.2, "r2scan_rvv10_gap_without_spin_orbit_coupling_eV": 8.76, "spin_orbit_coupling_included": false, "bare_ionisation_energy_eV": 9.52, "bare_electron_affinity_eV": -0.68}, "film": {"formula": "ScAl3", "space_group": "Pm-3m", "lattice_lengths_A": [4.079, 4.079, 4.079], "face": "(111)", "cells_in_the_ending": 1, "outer_planes_before_relaxing": "ScAl₃, ScAl₃ at 2.4 Å", "on_the_relaxed_bare_face": "each element's outermost atom lies at a depth of 0.0 Å for Al and 0.2 Å for Sc", "note": "The lattice lengths are the unstrained crystal's, and the bare levels the strained film's.", "bare_work_function_eV": 4.42}, "fit": "1 cell of ScAl₃(111) on 1 of K₂SiF₆(111), with [1-10] along [10-1], in 27.1 Å² and 56 atoms; the film is strained by −3.1% and −3.1% in the plane and +1.4% along its normal", "values": {"electron_barrier_eV": 4.11, "hole_barrier_eV": 6.09, "work_of_separation_J_per_m2": 0.25, "shortest_distance_across_A": 3.19, "interface_dipole_eV": 0.99}, "standard_errors": {}, "definitions": {"electron_barrier_eV": "The substrate's conduction edge less the Fermi level.", "hole_barrier_eV": "The Fermi level less the substrate's valence edge.", "work_of_separation_J_per_m2": "The energy to part the interface into two relaxed slabs, with the film still strained.", "shortest_distance_across_A": "The shortest distance between an atom of the substrate and one of the film.", "interface_dipole_eV": "How far joining raises the film's levels against the substrate's, from where a common vacuum level puts them."}, "search": ["the learned potential PET-MAD, with D3's dispersion, relaxed 32 placings, and has a work of separation of 0.50 J/m² for this one", "K₂SiF₆ ends, before relaxing and in one cell of its face, in KF₃, Si at 1.1 Å, KF₃ at 2.2 Å", "ScAl₃ ends, before relaxing and in one cell of its face, in ScAl₃, ScAl₃ at 2.4 Å"], "other_endings": [], "bonding": "shortest distance across 3.19 Å (Sc–F, the film's atom first); contacts within 1.17 times their covalent radii and 0.7 Å of both atoms' shortest: Al–K 3.7 per nm² at 3.36 Å", "structure": {"cell_A": [[5.589, 0.0, 0.0], [-2.795, 4.841, 0.0], [0.0, 0.0, 43.2]], "symbols": "K F F F Si F F F K K F F F Si F F F K K F F F Si F F F K K F F F Si F F F K Sc Al Al Al Sc Al Al Al Sc Al Al Al Sc Al Al Al Sc Al Al Al", "substrate_atoms": 36, "positions_from_the_learned_potential_A": [[-0.0, 3.22, 7.31], [4.38, 0.69, 7.42], [2.79, 3.44, 7.42], [1.2, 0.69, 7.42], [2.79, 4.84, 8.37], [-1.6, 4.15, 9.37], [-0.0, 1.38, 9.36], [1.59, 4.15, 9.37], [2.79, 1.61, 9.58], [2.79, 4.84, 11.87], [1.59, 2.31, 12.03], [2.79, 0.23, 12.03], [4.0, 2.31, 12.03], [2.79, 1.61, 13.01], [4.0, 0.92, 13.99], [2.79, 3.0, 13.99], [1.59, 0.92, 13.99], [-0.0, 3.23, 14.15], [2.79, 1.61, 16.44], [-1.2, 3.92, 16.6], [-0.0, 1.84, 16.6], [1.2, 3.92, 16.6], [-0.0, 3.23, 17.58], [1.2, 2.53, 18.56], [-0.0, 4.61, 18.56], [-1.2, 2.53, 18.56], [2.79, 4.84, 18.72], [-0.03, 3.25, 20.94], [4.45, 0.68, 21.1], [2.86, 3.47, 21.49], [1.23, 0.66, 21.49], [5.46, 0.09, 22.32], [-1.94, 4.36, 23.65], [-0.24, 1.57, 23.13], [1.33, 4.3, 23.12], [2.72, 1.68, 23.28], [0.69, 2.84, 35.77], [2.1, 0.42, 35.89], [4.88, 0.42, 35.89], [3.49, 2.82, 35.89], [-2.1, 4.45, 33.38], [-0.71, 2.03, 33.45], [2.1, 2.03, 33.45], [0.7, 4.46, 33.45], [3.49, 1.22, 31.05], [2.09, 3.64, 31.05], [-0.7, 3.64, 31.04], [0.7, 1.22, 31.05], [0.7, 2.84, 28.76], [2.09, 0.41, 28.62], [4.89, 0.42, 28.6], [3.5, 2.85, 28.62], [-2.1, 4.45, 26.05], [-0.71, 2.03, 26.29], [2.08, 2.04, 26.38], [0.69, 4.46, 26.29]], "relaxed_positions_A": [[-0.0, 3.22, 7.31], [4.38, 0.69, 7.42], [2.79, 3.44, 7.42], [1.2, 0.69, 7.42], [2.79, 4.84, 8.37], [-1.6, 4.15, 9.37], [-0.0, 1.38, 9.36], [1.59, 4.15, 9.37], [2.79, 1.61, 9.58], [2.79, 4.84, 11.87], [1.59, 2.31, 12.03], [2.79, 0.23, 12.03], [4.0, 2.31, 12.03], [2.79, 1.61, 13.01], [4.0, 0.92, 13.99], [2.79, 3.0, 13.99], [1.59, 0.92, 13.99], [0.0, 3.23, 14.15], [2.79, 1.61, 16.44], [-1.2, 3.92, 16.6], [0.0, 1.84, 16.6], [1.2, 3.92, 16.6], [0.0, 3.23, 17.58], [1.2, 2.53, 18.56], [0.0, 4.61, 18.56], [-1.2, 2.53, 18.56], [2.79, 4.84, 18.72], [-0.07, 3.28, 20.99], [4.36, 0.72, 21.07], [2.76, 3.5, 21.25], [1.16, 0.71, 21.25], [5.47, 0.08, 22.18], [-1.8, 4.28, 23.29], [-0.18, 1.52, 23.05], [1.39, 4.25, 23.05], [2.69, 1.68, 23.16], [0.71, 2.83, 35.99], [2.12, 0.42, 36.1], [4.89, 0.42, 36.1], [3.51, 2.81, 36.1], [-2.08, 4.44, 33.6], [-0.69, 2.02, 33.66], [2.12, 2.02, 33.66], [0.72, 4.45, 33.66], [3.51, 1.21, 31.26], [2.11, 3.63, 31.26], [-0.68, 3.63, 31.26], [0.72, 1.22, 31.26], [0.73, 2.82, 28.93], [2.13, 0.4, 28.84], [4.9, 0.41, 28.83], [3.52, 2.81, 28.84], [-2.06, 4.43, 26.47], [-0.67, 2.0, 26.37], [2.13, 2.01, 26.46], [0.74, 4.45, 26.37]], "largest_force_eV_per_A": 0.024}, "run_times": ["structure search with the learned potential PET-MAD and D3 (56 atoms): 174 s on 16 vCPUs (AMD EPYC).", "r²SCAN+rVV10 potentials and edges of a bulk crystal in our DFT code (9 atoms): 5 s on 16 vCPUs (AMD EPYC).", "HSE06 band edges of a bulk crystal in our DFT code (9 atoms): 10 s on 16 vCPUs (AMD EPYC).", "r²SCAN+rVV10 relaxation of a slab in our DFT code, 3 runs (20 to 56 atoms): 30 to 150 s each on 16 vCPUs (Intel Xeon).", "r²SCAN+rVV10 single point of a slab in our DFT code, 3 runs (20 to 56 atoms): 14 to 89 s each on 16 vCPUs (Intel Xeon)."]}